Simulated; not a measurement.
{"formula": "Ca5Sb4", "space_group": "Cmce", "property": "Bader charges", "method": {"name": "r²SCAN+rVV10, with Bader's analysis of the density", "program": "our DFT code", "known_error": "In our tests on over 100 crystals, our DFT code's and VASP's mean charges of an element differed by 0.01 e in the median, and by about 0.3 e at most, in perchlorates, where our DFT code's match a calculation with all the electrons."}, "notes": ["Sites are numbered by element in the order of the structure's list, and are given only where an element's atoms differ by 0.05 e or more.", "A Bader charge is not an oxidation state: in a salt it's usually smaller, and in an alloy it also counts how the atoms share the space.", "Our own script averages the atoms' charges, and gives any maximum of the density on a bond between two like atoms of a non-metal or metalloid to those atoms.", "The values leave out spin–orbit coupling."], "caution": "The crystal's structure or ground state is in some doubt; see the notes after the results.", "structure": {"cell": {"a": 16.181, "b": 8.196, "c": 8.212}, "sites": [["Ca", "4a", 0, 0, 0], ["Ca", "16g", 0.1463, 0.1685, 0.3352], ["Sb", "8d", 0.1986, 0, 0], ["Sb", "8f", 0, 0.1233, 0.6235]], "relaxed_in": "r²SCAN+rVV10", "starting_structure": "a guess, made by putting other elements into another crystal's structure, and relaxing or resizing it with learned potentials"}, "values": {"mean_charges_e": {"Ca": 1.39, "Sb": -1.74}, "charges_of_unlike_sites_e": {"Sb1": -2.03, "Sb2": -1.45}, "mean_basin_volumes_Å3": {"Ca": 15.5, "Sb": 48.7}}, "ground_state": {"method": "r²SCAN+rVV10", "program": "our DFT code", "energy_above_hull_meV_per_atom": 0, "magnetic_order": "none"}, "notes_on_the_results": {"notes": ["The remaining notes are on the crystal's structure and ground state.", "In r²SCAN+rVV10, a gap as narrow as this crystal's is often half the real one, or less."]}, "run_times": {"this_property": ["Our DFT code, r²SCAN+rVV10 single point with Bader charges (18 atoms, 90 k-points): 16 s on 16 vCPUs (AMD EPYC)."]}}